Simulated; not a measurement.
{"series": "Adsorption of the compounds MBr4 on Ru(0001), with a quarter layer of O in hcp hollows (2×2)", "what_changes": "the central atom M", "about": "These values are gathered from the members' own records, and the series may have further members that aren't given here. A pair of members is compared in the methods that have both. The methods disagree on it if two put it in opposite orders, each by more than any stated margin, and it's otherwise too close to tell if one is within that margin. Signs are counted likewise. A percentage is null where the mean size is within the margin. Agreement between methods doesn't show that they're right.", "quantities": [{"quantity": "adsorption energy, in eV", "methods_and_checks": ["Plane-wave PAW DFT, with one adsorbate in a periodic slab's cell. A learned potential proposed the poses, r²SCAN+rVV10 relaxed the best, and the other functionals took its lowest structure, which they relaxed again on metals and left as it was elsewhere, so another form may be lower in them. Each value is for the lowest structure found in which the adsorbate stays whole, counted from the clean slab and the free adsorbate, and is negative for binding. A member that reacted in every start, or in effect in its lowest structure, is missing. Reactions weren't searched for and no barrier was calculated, so a member with no remark on a lower product may be only metastable too. Members can also differ in their cell, as each one's coverage shows, and unlike surfaces in their slab's thickness and in how fully they're ended."], "members": [{"member": "SiBr4", "note": "1.0 per nm²; Si bonded to the surface's O at 1.67 Å; the search also met a lower product of a reaction, at -4.04 eV in r²SCAN+rVV10; its class is unchecked against measurements", "r²SCAN+rVV10": -1.89, "rev-vdW-DF2": -1.57, "vdW-DF2": -0.95}, {"member": "TiBr4", "note": "1.0 per nm²; Ti bonded to the surface's O at 1.82 Å, with 1 Br–Ti bond much stretched, with 1 Ru–O bond of the slab opened; the search also met a lower product of a reaction, at -3.64 eV in r²SCAN+rVV10; its class is unchecked against measurements; its own record has a doubt", "r²SCAN+rVV10": -3.43, "rev-vdW-DF2": -3.02, "vdW-DF2": -1.71}, {"member": "HfBr4", "note": "1.0 per nm²; Hf bonded to the surface's O at 1.92 Å, with 1 Br–Hf bond much stretched, with 2 Ru–O bonds of the slab opened; its class is unchecked against measurements; its own record has a doubt", "r²SCAN+rVV10": -3.42, "rev-vdW-DF2": -2.99, "vdW-DF2": -1.66}], "agreement": {"margin": 0.05, "all methods": {"on_each_member's_sign": {"agree": 3, "disagree": 0}, "on_each_pair's_order": {"agree": 2, "disagree": 0, "too_close_to_tell": 1}}, "rev-vdW-DF2 against r²SCAN+rVV10": {"on_each_member's_sign": {"agree": 3, "disagree": 0}, "on_each_pair's_order": {"agree": 2, "disagree": 0, "too_close_to_tell": 1}, "mean_difference": 0.387, "mean_absolute_difference_as_percent_of_the_mean_size": 13.3, "mean_absolute_difference_in_changes_between_members_as_percent_of_their_mean_size": 7.1}, "vdW-DF2 against r²SCAN+rVV10": {"on_each_member's_sign": {"agree": 3, "disagree": 0}, "on_each_pair's_order": {"agree": 2, "disagree": 0, "too_close_to_tell": 1}, "mean_difference": 1.47, "mean_absolute_difference_as_percent_of_the_mean_size": 50.6, "mean_absolute_difference_in_changes_between_members_as_percent_of_their_mean_size": 53.2}}}]}